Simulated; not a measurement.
{"formula": "AsOF3", "space_group": "P1", "property": "orbital make-up of the electronic states", "method": {"name": "r²SCAN+rVV10, with Löwdin's projections of the states", "program": "our DFT code", "known_error": "In our tests on 61 crystals, our DFT code and VASP agreed within 0.05 eV on a centre and 1 point on a share nine times in ten, but another choice of orbitals often changes a share by 10 to 60% of itself, and typically moves a centre by 0.1 eV, or by 0.3 for an early metal's d and 0.7 for a metal's p."}, "notes": ["Our DFT code projects the states on free atoms' orbitals, made orthogonal by Löwdin's method, and our own script averages over energy, so counts and shares are approximate.", "A shell's centre is the mean energy of the middle 80% of its filled states, over all its element's atoms, and its marks are the means around their 10% and 90% points. Its count includes its share of the bonds, so a formally empty shell has one too.", "What a shell has below the lowest energy that is counted, as in the 2s bands of N, O and F, is left out, so its count can be short.", "Energies are from the valence-band top, and states are counted down to −12 eV, or −17 for As 4s. A shell may have gaps between its marks, so its centre is a mean and needn't be a level. Weight in a distant band can pull a mark far out, and the centre too.", "The shares of the highest filled and the lowest empty state are means over any states that are degenerate with them. Those within 0.3 eV can differ, since a flatter band nearby can outweigh that state.", "The rest of the states lies in shells that aren't named, such as most elements' outer s, or in no orbital, as between the atoms.", "The remaining notes are on the crystal's structure and ground state.", "The gap of a halide in r²SCAN+rVV10 is typically 25 to 35% too narrow, by our tests."], "caution": "The crystal's structure or ground state is in some doubt; see the notes after the results.", "structure": {"cell": {"a": 5.243, "b": 5.217, "c": 5.27, "alpha": 87.98, "beta": 89.53, "gamma": 118.24}, "sites": [["As", "1a", 0, 0, 0], ["As", "1a", 0.4631, 0.8789, 0.6945], ["O", "1a", 0.1859, 0.7917, 0.8968], ["O", "1a", 0.6999, 0.7674, 0.7862], ["F", "1a", -0.1579, 0.7373, 0.237], ["F", "1a", 0.2812, 0.2141, 0.1847], ["F", "1a", 0.6341, 0.2287, 0.5958], ["F", "1a", 0.3281, 0.7146, 0.4262], ["F", "1a", 0.7966, 0.168, 0.0846], ["F", "1a", 1.1552, 0.2447, 0.7416]], "relaxed_in": "r²SCAN+rVV10", "starting_structure": "a guess, made by putting other elements into another crystal's structure, and relaxing or resizing it with learned potentials"}, "values": {"filled_shells": {"As 4s": {"electrons_per_atom": 0.6, "centre_eV": -9.08, "lower_mark_eV": -10.3, "upper_mark_eV": -7.0}, "As 4p": {"electrons_per_atom": 1.0, "centre_eV": -5.08, "lower_mark_eV": -6.7, "upper_mark_eV": -2.8}, "O 2p": {"electrons_per_atom": 4.9, "centre_eV": -2.13, "lower_mark_eV": -6.9, "upper_mark_eV": -0.3}, "F 2p": {"electrons_per_atom": 5.5, "centre_eV": -2.55, "lower_mark_eV": -5.5, "upper_mark_eV": -0.8}}, "shares_within_0.3_eV_of_the_valence_band_top_percent": {"O 2p": 65, "F 2p": 33, "As 4p": 1, "the rest": 1}, "shares_within_0.3_eV_of_the_conduction_band_bottom_percent": {"As 4s": 49, "F 2p": 22, "O 2p": 13, "As 4p": 3, "the rest": 13}, "shares_of_the_highest_filled_state_percent": {"O 2p": 69, "F 2p": 29, "As 4p": 1, "the rest": 1}, "shares_of_the_lowest_empty_state_percent": {"As 4s": 50, "F 2p": 22, "O 2p": 13, "As 4p": 2, "the rest": 13}}, "ground_state": {"method": "r²SCAN+rVV10", "program": "our DFT code", "energy_above_hull_meV_per_atom": 6, "magnetic_order": "none"}, "notes_on_the_results": {"notes": ["The remaining notes are on the crystal's structure and ground state.", "The crystal's relaxation moved far from the starting structure.", "The crystal lies 6 meV per atom above another structure of this formula, one from our own calculations in space group P-1, made of separate As₄O₄F₁₂ molecules."]}, "run_times": {"this_property": ["Our DFT code, r²SCAN+rVV10 single point with density of states (10 atoms, 180 k-points, 1,584-point k-mesh for the density of states): 33 s on 16 vCPUs (AMD EPYC)."]}}